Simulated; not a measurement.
{"reaction": "MoO2Cl2 + HBr → MoO(OH)BrCl2", "what": "Addition in the gas: the H–Br bond of HBr adds across Mo=O, with Br going to Mo.", "about": "One reaction of two uncharged molecules in the gas. The first is a precursor for atomic layer or chemical vapour deposition, a fragment of one or the product of its earlier exchanges, and the other a co-reactant, etchant, by-product or radical that it may meet. Such reactions run where doses overlap, and are only analogues of those on a surface. The reaction was listed by rule, so the same pair may react faster in another way, and its molecules may never have been made. Each is taken as a monomer, though some, such as BH3 and many of Al's, dimerise. Formulas show which atoms are joined, and no multiple bonds.", "method": {"program": "PySCF 2.15.1, in Gaussian basis sets with density fitting. Elements beyond Kr have scalar-relativistic core potentials, and lighter ones no relativity.", "search": "The learned potential OrbMol-v2 searched each molecule's shapes, conformers and spins. It sought the path from random guesses with the bonds half made, and by drawing the free molecules together, and followed each saddle down on both sides. Isomers of one complex are taken to interconvert freely.", "structures": "The lowest few forms of each molecule and the lowest path's saddles were relaxed in ωB97X-D3(BJ), in def2-TZVP with def2-SVP on C and H. So were that path's intermediates, and the reactants' complex and the deepest one where the potential binds them by over 34 kJ/mol, in one whole spin. That functional also gave the harmonic vibrations (by finite differences), the dipoles, the Mayer bond orders and the Hirshfeld charges, whose free atoms are spherical, spin-restricted Hartree–Fock ones.", "energies": "Single points on those structures in def2-TZVPD, with no counterpoise correction. ωB97M-V is the main method, and each molecule has the spin that is lowest in it. Open shells are unrestricted, and so is a singlet saddle, pair's complex or molecule with a partly filled d shell, where ωB97X-D3(BJ) finds that lower. Those states were tested for stability only in that functional, from which the others start. The d⁰ molecules of Cr, Ru and Os were tested too, unless a doubt says otherwise, but are taken as open shells only where all four functionals prefer that by 8 kJ/mol or more, since exact exchange favours it. Other singlet molecules are restricted and untested. r²SCAN has no exact exchange, and usually puts barriers too low. Spin–orbit coupling is left out, but for the levels of free O, OH and halogen atoms, which are from separate first-order PBE0 runs in our DFT code.", "CCSD(T)": "On restricted Hartree–Fock orbitals with a frozen core, in def2-TZVPP, plus MP2's change on going to def2-QZVPP. It isn't extrapolated to a complete basis. Transition metals' outer s and p shells, and the d shells of Ga to Br and In to I, are correlated in these valence bases with no counterpoise correction, which overbinds their saddles and complexes (by up to 26 kJ/mol, or 39%, in a few tests in MP2).", "thermal_terms": "Ideal gases at 1 bar, of rigid rotors with unscaled harmonic vibrations, each in one conformer. The entropy of modes under about 100 cm⁻¹ is damped by Grimme's formula. All the methods share these terms.", "rates": "Transition-state theory from the free reactants over each saddle, with Eckart's tunnelling. That is in series with their meeting, as hard spheres 5 Å across, and with the products' parting, by detailed balance with such a meeting (or for a single product, with its falling apart at kT/h). They're forward rates, in the limit of high pressure, with any complex in a steady state. An error of 10 kJ/mol changes one eightfold at 300 °C. The shared entropies' error can be tenfold too, and isn't in the spread."}, "known_errors": ["Against measurements on small molecules, ωB97M-V missed three of our five marks. Its reaction enthalpies are off by 7 kJ/mol on average (8%) in 27 cases with no transition metal, which passed, and by 20 (24%) in 14 with one, which missed. Its 16 rates of abstraction are off threefold on average, which passed. Its 12 other rates are off twentyfold, and their changes between like cases by 106%, which missed. The worst are its only two of transition metals: Ti(NMe2)4 with NH3 is ten million times too slow, for no known reason, and Fe(CO)4 with H2, which changes spin, 20,000 times too fast. Its 20 activation energies are off by 7 kJ/mol (42%), which missed. In that order CCSD(T), which lacks that Ti case, is off by 6%, 16%, elevenfold, eightfold and 21%. Four more cases have no calculated rate. Nearly all the rates are of silanes and germanes, and none is of Mo, W, Ru, Rh or Ir, nor of an exchange between centres, a silylation, an addition to an oxo or a transfer of O.", "In 47 random cases with a rate, most of them small, a separate search from other random starts gave one over ten times higher in 1 (2%), by 300,000 times, and over ten times lower in 2.", "DFT refines only the potential's lowest saddle for a stage, unless that fails. "], "molecules": {"MoO2Cl2": {"spin": "singlet", "charges_e": ["Mo +0.89"], "dipole_D": 1.02, "symmetry_number": 2}, "HBr": {"spin": "singlet", "reacting_bonds": ["H–Br 1.42 Å, order 0.99"], "dipole_D": 0.95, "symmetry_number": 1}, "MoO(OH)BrCl2": {"spin": "singlet", "reacting_bonds": ["Mo–Br 2.49 Å, order 0.98", "H–O 0.97 Å, order 0.93"], "charges_e": ["Mo +0.85"], "dipole_D": 2.2, "symmetry_number": 1}}, "the_parted_bond_in_the_product": "H–Br 2.83 Å, order 0.00", "reaction_enthalpy_at_298_K_kJ_mol": {"ωB97M-V": 6.3, "PW6B95-D3(BJ)": -1.6, "PBE0-D3(BJ)": -4.9, "r²SCAN-D4": -5.8, "CCSD(T)": 16.1, "range": "21.9 kJ/mol, of values near zero", "signs": "differ"}, "of_which_zero_point_kJ_mol": 13.2, "reaction_entropy_at_298_K_J_mol_K": -133.5, "ωB97M-V_reaction_free_energy_at_1_bar_kJ_mol": {"100 °C": 56.4, "200 °C": 70.1, "300 °C": 83.7, "400 °C": 97.2}, "paths": [{"whole_spin": "singlet", "tries": 192, "path": "The lowest found. A lower one may exist.", "stages": [{"saddle_between": "the reactants' complex and the product, by descents in DFT", "imaginary_mode_cm-1": "952i", "enthalpy_over_the_free_reactants_at_298_K_kJ_mol": {"ωB97M-V": 60.2, "PW6B95-D3(BJ)": 54.2, "PBE0-D3(BJ)": 44.8, "r²SCAN-D4": 39.8, "CCSD(T)": 62.4, "range": "22.6 kJ/mol, 43% of their mean size", "signs": "agree"}, "of_which_zero_point_kJ_mol": 0.4, "entropy_at_298_K_J_mol_K": -146.2, "parting": ["H–Br 1.74 Å, order 0.45"], "forming": ["Mo–Br 2.92 Å, order 0.51", "H–O 1.18 Å, order 0.47"], "charge_on_the_first_reactants_atoms_e": 0.17, "structure_Å": "Mo 0.00 0.00 0.00; Cl -0.81 1.77 1.07; Cl -1.48 -1.40 -0.87; O 1.46 0.25 -0.93; O 0.54 -0.89 1.27; Br -0.53 1.58 -2.40; H 0.94 0.89 -1.78"}]}], "rates": {"°C": [100, 200, 300, 400], "log10_rate_constant_cm3_per_molecule_and_s": {"ωB97M-V": [-22.3, -20.4, -19.2, -18.3], "PW6B95-D3(BJ)": [-21.4, -19.8, -18.7, -17.8], "PBE0-D3(BJ)": [-20.1, -18.7, -17.8, -17.1], "r²SCAN-D4": [-19.4, -18.2, -17.3, -16.7], "CCSD(T)": [-22.6, -20.7, -19.4, -18.5], "range": [3.2, 2.5, 2.1, 1.8]}, "ωB97M-V_log10_chance_per_collision": [-12.7, -10.9, -9.8, -8.9], "ωB97M-V_limited_at_300_°C_by": "a saddle", "ωB97M-V_tunnelling_factor_at_the_highest_saddle": [1.9, 1.5, 1.3, 1.2]}, "doubts": ["A single product has to lose its energy in collisions, so at a reactor's low pressure the rate can be far lower, or the product may fall apart in another way."], "run_times": ["search over shapes, conformers and spins, with the learned potential OrbMol-v2, 3 runs (2 to 7 atoms): 14 to 37 s each on 4 vCPUs (AMD EPYC).", "ωB97X-D3(BJ) relaxations and vibrations, and single points in four functionals, in PySCF, 2 runs (5 to 7 atoms): 182 to 1,332 s each on 8 vCPUs (AMD EPYC, Intel Xeon).", "ωB97X-D3(BJ) relaxations and vibrations, and single points in four functionals, in PySCF (2 atoms): 10 s on 4 vCPUs (AMD EPYC).", "search for a reaction's path, with the learned potential OrbMol-v2, 2 runs (7 atoms): 165 to 178 s each on 16 vCPUs (AMD EPYC, Intel Xeon).", "ωB97X-D3(BJ) saddle search and vibrations, and single points in four functionals, in PySCF (7 atoms): 1,779 s on 8 vCPUs (AMD EPYC).", "CCSD(T) in a triple-zeta basis, and MP2 in that and a quadruple-zeta one, in PySCF, 2 runs (7 atoms): 1,338 to 1,546 s each on 16 vCPUs (AMD EPYC, Intel Xeon).", "CCSD(T) in a triple-zeta basis, and MP2 in that and a quadruple-zeta one, in PySCF (5 atoms): 304 s on 8 vCPUs (AMD EPYC).", "CCSD(T) in a triple-zeta basis, and MP2 in that and a quadruple-zeta one, in PySCF (2 atoms): 6 s on 4 vCPUs (AMD EPYC)."]}